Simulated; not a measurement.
{"formula": "K3CmAs2S8", "space_group": "C2/c", "property": "Bader charges", "method": {"name": "r²SCAN+rVV10, with Bader's analysis of the density", "program": "our DFT code", "known_error": "In our tests on over 100 crystals, our DFT code's and VASP's mean charges of an element differed by 0.01 e in the median, and by about 0.3 e at most, in perchlorates, where our DFT code's match a calculation with all the electrons."}, "notes": ["Sites are numbered by element in the order of the structure's list, and are given only where an element's atoms differ by 0.05 e or more.", "A Bader charge is not an oxidation state: in a salt it's usually smaller, and in an alloy it also counts how the atoms share the space.", "Our own script averages the atoms' charges, and gives any maximum of the density on a bond between two like atoms of a non-metal or metalloid to those atoms.", "The values leave out spin–orbit coupling.", "The remaining notes are on the crystal's structure and ground state.", "Nearly all the compounds of Cm from which the hull is built are copies of like elements' compounds, so a missing competing phase is likelier than usual.", "The gap in r²SCAN+rVV10 is typically 20 to 30% too narrow, by our tests.", "r²SCAN+rVV10 can choose the wrong magnetic order, or give one to a crystal that really has none."], "caution": "The crystal's structure or ground state is in some doubt; see the notes after the results.", "values": {"mean_charges_e": {"K": 0.84, "Cm": 1.89, "As": 1.21, "S": -0.85}, "charges_of_unlike_sites_e": {"S1": -0.84, "S2": -0.88, "S3": -0.87, "S4": -0.82}, "mean_basin_volumes_Å3": {"K": 21.6, "Cm": 19.3, "As": 13.9, "S": 32.4}}, "structure": {"cell": {"a": 10.369, "b": 18.595, "c": 8.745, "beta": 116.39}, "sites": [["K", "4a", 0, 0, 0], ["K", "4e", 0, 0.2361, 0.25], ["K", "4e", 0, 0.4955, 0.25], ["Cm", "4e", 0, 0.7435, 0.25], ["As", "8f", 0.2192, 0.3786, 0.1047], ["S", "8f", 0.0115, 0.3576, 0.5162], ["S", "8f", 0.1835, 0.1755, 0.6489], ["S", "8f", 0.2003, 0.1713, 0.062], ["S", "8f", 0.2455, 0.0083, 0.872]], "relaxed_in": "r²SCAN+rVV10", "starting_structure": "a guess, made by putting other elements into another crystal's structure, with its cell estimated from like compounds, by learned potentials and a fit to DFT's volumes"}, "ground_state": {"method": "r²SCAN+rVV10", "program": "our DFT code", "energy_above_hull_meV_per_atom": 0, "magnetic_order": "ferromagnetic", "kind_of_order_is_decided_in_this_method": false}, "notes_on_the_results": {"notes": ["The remaining notes are on the crystal's structure and ground state.", "The magnetic order is undecided, since the lowest states are too close to rank with confidence."]}, "run_times": {"this_property": ["Our DFT code, r²SCAN+rVV10 single point with Bader charges (28 atoms, 48 k-points, spin-polarised): 2.7 min on 16 vCPUs (Intel Xeon)."]}}